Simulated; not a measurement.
{"property": "nucleation of a metal on a surface: a small cluster, flat against heaped", "metal": "Au", "atoms": 5, "substrate": "Si(111), with one CH₃ on each top Si atom", "series": ["Au clusters on Si(111), with one CH₃ on each top Si atom, by the number of atoms", "Clusters of 5 atoms on Si(111), with one CH₃ on each top Si atom, by the metal", "Clusters of 5 Au atoms, by the substrate"], "slab": "The slab was cut from the bulk crystal, with 3 bilayers and an H-capped back. The lowest bilayer and its H are held. Its cell has 99 atoms. A cluster on top may be only metastable, and bindings can't be compared between metals here.", "method": "Plane-wave PAW DFT, with a dipole correction, a 2×2 k-mesh and 0.03 eV of Gaussian smearing, from which the energies are extrapolated to none. r²SCAN+rVV10 (cutoff 510 eV) chose the structures. PBEsol (510 eV) and rev-vdW-DF2 (510 eV) relaxed those again wherever they give a value, with no wider search. All are on r²SCAN+rVV10's lattice. In the DFT code each final energy had a search for lower electronic states with collinear spins, which doesn't try every magnetic order. There is no spin–orbit, zero-point or thermal term, and no vibrations were calculated. The free atom is in each method's lowest state, which needn't be the real atom's.", "search": "The learned potentials PET-MAD-S v1.6.0 and PET-OMat-S v1.0.0 (with D3) and a third one relaxed 590 random, grown and altered starts, some of them as deep as the lone adatom, and any that split or came within 4.3 Å of its periodic image was dropped. r²SCAN+rVV10 at 450 eV on a 1×1 k-mesh shifted off Γ began to relax 23 of their low structures, and went on with 10, of which 5 had the full settings. A potential also chose some of the relaxations' steps, but every structure here ends on DFT's own forces (at most 0.06 eV/Å, or 0.08 in the other relaxed methods). rev-vdW-DF2's values for the lone adatom are from another structure, which another search had chosen, and which is 0.17 eV lower in that method. The lone adatom was relaxed from a structure that another search had found.", "definitions": "A cluster is heaped if an atom sits on top of others, or stands over 1.2 Å above one and clearly further from the slab, so an upright one counts. Any other is called flat, and can be tilted, puckered or even three-dimensional. Either may be a saddle. One under which a bond of the slab has parted counts apart, as reacted. Reactions, alloying and defects weren't searched for. But for their difference, the energies are of the lower of flat and heaped, and a positive binding is a gain.", "known_errors": "This method missed our own marks against measurements. In r²SCAN+rVV10, dimers' binding on metals had a median error of 47% (0.09 eV; always guessing the measured median gives 34%), too strong in 6 of 14, with the right sign in 10 of 11 changes over 0.1 eV. Lone atoms' binding, nearly all on metals, had a median error of 26% (0.53 eV; always guessing the measured median gives 15%), too strong in 21 of 26, with the right sign in 48 of 62 changes over 0.1 eV. Whether the flat cluster of six is the lower gave the observed wetting in 50 of 59 pairs, and wrongly said 'wets' in 9 and 'does not wet' in 0, while guessing that metals alone are wetted gets 50. No nitride, silica or passivated face was among these. A search of twice the effort from another seed, on 25 random pairs of this sort, ended over 0.1 eV lower for 8 of 129 structures and as much higher for 1 (by at most 1.2 eV, or 11% of that one's binding against free atoms). It found 6 forms that the first hadn't, and missed 3. With a denser mesh (and a metal one layer thicker) or a wider sheet, the binding per atom of 12 clusters of four against free atoms moved by at most 0.09 eV (2%). Heaped less flat moved by at most 0.11 eV (10% of its mean size), but for one case whose new search missed the lowest heap, by 2.0 eV.", "doubts": ["Some of these results are doubtful; see the notes after them."], "energies_eV": {"heaped less flat, for the whole cluster (positive if flat is lower)": {"r²SCAN+rVV10": 0.15, "PBEsol": 0.05, "rev-vdW-DF2": 0.19}, "binding per atom, against lone adatoms": {"r²SCAN+rVV10": 1.43, "PBEsol": 0.84, "rev-vdW-DF2": 1.46}, "binding of the last atom, against a lone adatom": {"r²SCAN+rVV10": 1.78, "PBEsol": 0.99, "rev-vdW-DF2": 1.83}, "energy per atom over the bulk metal": {"r²SCAN+rVV10": 1.74, "PBEsol": 1.67, "rev-vdW-DF2": 1.47}, "binding per atom, against free atoms": {"r²SCAN+rVV10": 2.08, "PBEsol": 2.06, "rev-vdW-DF2": 1.9}, "binding against two clusters, of 3 and 2 atoms": {"r²SCAN+rVV10": 2.11, "PBEsol": 1.88, "rev-vdW-DF2": 1.79}}, "agreement_on_the_sign": {"heaped less flat, for the whole cluster (positive if flat is lower)": "too close to tell, as a value is within 0.05 eV of zero", "binding per atom, against lone adatoms": "all 3 methods agree"}, "reacted_over_the_lowest_intact_in_r²SCAN+rVV10_eV": -2.28, "structures_in_r²SCAN+rVV10": {"surface_cell_ang": [[11.53, 0.0], [-5.77, 9.99]], "flat": {"shape": "planar", "raised_atoms": 0, "distances_between_neighbours_ang": [2.58, 2.58, 2.62, 2.65, 2.65, 2.76, 2.76], "each_atom's_nearest_in_the_slab_ang": ["H 2.79, H 3.19", "H 2.78, H 3.07, H 3.09", "H 2.93, H 3.17", "H 2.88, H 3.03, H 3.25, H 3.27", "H 2.89, H 2.99, H 3.29"], "heights_over_the_clean_slab's_highest_atom_but_H_ang": [3.09, 2.99, 3.2, 3.0, 3.11], "largest_move_of_a_slab_atom_but_H_ang": 0.06, "bader_charge_e": -0.22, "atoms'_Hirshfeld_moments_muB": [0.1, 0.2, 0.2, 0.2, 0.1], "moment_of_the_cell_muB": 0.7, "work_function_eV": 5.08, "binding_within_the_cluster_lifted_off_and_frozen_eV": 9.43, "binding_of_that_frozen_cluster_to_the_slab_eV": 0.98, "distance_to_its_periodic_image_ang": 6.4, "atoms_from_its_middle_ang": ["Au 0.65 2.65 0.01", "Au 1.90 0.32 -0.09", "Au -0.84 0.55 0.12", "Au 0.46 -1.87 -0.08", "Au -2.18 -1.65 0.03"], "nearest_slab_atoms_ang": ["H 2.93 -0.03 -2.65", "H 1.01 3.29 -2.68", "H 0.68 -0.72 -2.71", "H -1.42 -2.33 -2.68", "H -0.94 -0.05 -2.74", "H -3.13 -0.74 -2.66", "H 0.99 -3.35 -2.67", "H 0.46 1.02 -2.73", "H -1.21 2.58 -2.65", "H 2.40 -2.31 -2.67", "H -2.84 -3.38 -2.69", "H 2.62 2.57 -2.68"]}, "heaped": {"shape": "planar", "raised_atoms": 2, "distances_between_neighbours_ang": [2.6, 2.61, 2.63, 2.64, 2.65, 2.71, 2.71], "each_atom's_nearest_in_the_slab_ang": ["H 4.62", "H 2.42", "H 4.58", "H 2.52, H 2.79, H 2.79", "H 2.60"], "heights_over_the_clean_slab's_highest_atom_but_H_ang": [4.86, 2.7, 4.95, 2.67, 2.84], "largest_move_of_a_slab_atom_but_H_ang": 0.06, "bader_charge_e": -0.08, "atoms'_Hirshfeld_moments_muB": [0.2, 0.1, 0.3, 0.1, 0.1], "moment_of_the_cell_muB": 1.0, "highest_filled_and_lowest_empty_level_on_the_mesh_from_the_vacuum_eV": [-4.75, -4.64], "binding_within_the_cluster_lifted_off_and_frozen_eV": 9.43, "binding_of_that_frozen_cluster_to_the_slab_eV": 0.83, "distance_to_its_periodic_image_ang": 6.3, "atoms_from_its_middle_ang": ["Au 1.39 0.44 1.25", "Au -0.05 -0.35 -0.90", "Au -1.25 0.57 1.34", "Au 2.56 -0.45 -0.93", "Au -2.64 -0.22 -0.76"], "nearest_slab_atoms_ang": ["H 0.28 -0.40 -3.30", "H 2.73 -1.47 -3.23", "H -3.49 -0.40 -3.21", "H 4.14 -0.38 -3.22", "H 2.43 1.19 -3.19", "H -1.11 -1.50 -3.27", "C -0.10 -1.36 -3.65", "H 0.54 -2.15 -3.25", "C 3.76 -1.33 -3.60", "H -1.40 1.19 -3.19", "H -3.33 -2.16 -3.19", "H -3.02 1.87 -3.20", "C -3.92 -1.33 -3.59", "H 0.81 1.87 -3.20", "H 4.37 -2.14 -3.19"]}, "reacted": {"shape": "three-dimensional", "distances_between_neighbours_ang": [2.67, 2.67, 2.81, 2.84, 3.15, 3.4, 3.42], "each_atom's_nearest_in_the_slab_ang": ["H 2.21, Si 2.44, Si 2.45", "Si 2.31, Si 2.40, Si 2.45", "Si 2.41, Si 2.45, Si 2.55, Si 2.55, Si 2.64", "Si 2.31, Si 2.41, Si 2.45", "Si 2.43, Si 2.45, Si 2.54, Si 2.58, Si 2.62"], "heights_over_the_clean_slab's_highest_atom_but_H_ang": [-0.19, -2.14, -1.31, -2.17, -1.36], "slab_bonds_parted": {"Si–Si": 7}, "largest_move_of_a_slab_atom_but_H_ang": 3.25, "atoms'_Hirshfeld_moments_muB": [0.0, 0.1, 0.0, 0.1, 0.0], "moment_of_the_cell_muB": 0.5, "work_function_eV": 3.43, "distance_to_its_periodic_image_ang": 7.5, "atoms_from_its_middle_ang": ["Au 1.07 0.61 1.25", "Au 1.82 -1.28 -0.71", "Au -0.57 -2.14 0.12", "Au -0.18 2.21 -0.74", "Au -2.14 0.59 0.08"], "nearest_slab_atoms_ang": ["H 2.55 2.17 1.79", "Si 1.79 3.21 -1.39", "Si 3.64 -0.02 -1.36", "Si 1.56 -3.61 -1.22", "Si -2.37 3.12 -1.18", "Si -2.94 -1.69 0.22", "Si -0.01 -1.28 2.34", "Si -1.13 0.71 2.31", "Si -0.23 -0.14 -1.42", "Si -2.28 -3.58 -1.12", "Si -4.26 -0.21 -1.15", "Si -4.30 2.04 -0.31", "Si -0.30 -4.73 -0.32", "H -4.30 1.01 1.96", "C 3.57 2.21 1.39", "H 0.57 -4.20 1.95", "H 0.94 3.90 1.55", "H 3.88 -0.90 1.58", "C -0.17 -4.91 1.58", "C -4.55 2.01 1.59", "H 4.13 1.39 1.85", "H -1.12 -4.65 2.04", "H -2.90 -2.82 2.41", "H -3.53 -1.17 2.55", "H -3.86 2.70 2.08"]}}, "lone_adatom": {"binding_against_the_free_atom_eV": {"r²SCAN+rVV10": 0.65, "PBEsol": 1.22, "rev-vdW-DF2": 0.43}, "in_r²SCAN+rVV10": {"each_atom's_nearest_in_the_slab_ang": ["Si 2.42, Si 2.42, Si 2.42, Si 2.49, Si 2.50, Si 2.50"], "heights_over_the_clean_slab's_highest_atom_but_H_ang": [-2.79], "largest_move_of_a_slab_atom_but_H_ang": 0.2, "atoms'_Hirshfeld_moments_muB": [0.0], "moment_of_the_cell_muB": 0.4, "work_function_eV": 2.78}}, "free_atom's_unpaired_electrons": {"r²SCAN+rVV10": 1.0, "PBEsol": 1.0, "rev-vdW-DF2": 1.0, "HSE06+D3(BJ)": 1.0}, "bulk_metal_cohesive_energy_eV": {"r²SCAN+rVV10": 3.82, "PBEsol": 3.73, "rev-vdW-DF2": 3.37}, "clean_slab_in_r²SCAN+rVV10": {"band_edges_from_the_vacuum_on_a_3x3_mesh_through_Gamma_eV": [-3.96, -2.72]}, "other_runs": "Those of the lone adatom, the clean slab and the other references are in this pair's record of two atoms, and each smaller cluster's in its own.", "notes_on_the_results": {"doubts": ["The lone adatom lies 2.8 Å below the slab's highest atom but H, and so in the surface or a hollow of it.", "In r²SCAN+rVV10 the lone adatom has sunk into the surface, while 5 of the 5 atoms of the cluster that the energies use lie over 1.5 Å higher. So its bindings against lone adatoms include the cost of bringing those up, and don't say how atoms bind when they meet on top of the surface.", "The lone adatom is only metastable. A separate search found one that stretches or opens a bond of the surface, and is more strongly bound by 0.81 eV in PBEsol (40% of its binding), 1.14 eV in r²SCAN+rVV10 (64% of its binding) and 1.26 eV in rev-vdW-DF2 (75% of its binding).", "With 5 Au a learned potential gave a lower structure that came too near its periodic image, such as an endless chain, so a larger cell may hold a lower and longer shape.", "With 3, 4 and 5 Au a reacted structure lies lower in r²SCAN+rVV10, so the intact ones that the energies use are only metastable.", "The program questioned the state or energy of the heaped cluster in r²SCAN+rVV10 (unconfirmed_state)."]}, "run_times": ["relaxations with a learned potential, and not DFT, 5 runs (104 atoms): 1 to 28 s each on one shared H100.", "search for a cluster's structures on the learned potential PET-MAD-S v1.6.0 (104 atoms): 877 s on 8 vCPUs (AMD EPYC).", "search for a cluster's structures on the learned potential PET-OMat-S v1.0.0 (104 atoms): 797 s on 8 vCPUs (AMD EPYC).", "r²SCAN+rVV10 points of a first look at a cluster, in the DFT code, 9 runs (104 atoms): 63 to 234 s each on 8 vCPUs (AMD EPYC, AMD EPYC 9755, Intel Xeon).", "r²SCAN+rVV10 points of a first look at a cluster (first steps chosen on PET-MAD-S v1.6.0, corrected to them), in the DFT code, 8 runs (104 atoms): 74 to 247 s each on 8 vCPUs (AMD EPYC, Intel Xeon).", "r²SCAN+rVV10 points of a first look at a cluster (first steps chosen on PET-OMat-S v1.0.0, corrected to them), in the DFT code, 4 runs (104 atoms): 82 to 171 s each on 8 vCPUs (AMD EPYC, Intel Xeon).", "r²SCAN+rVV10 points that relax a cluster, in the DFT code, 3 runs (104 atoms): 30 to 89 s each on 8 vCPUs (AMD EPYC, Intel Xeon).", "r²SCAN+rVV10 points that relax a cluster (first steps chosen on PET-MAD-S v1.6.0, corrected to them), in the DFT code (104 atoms): 307 s on 8 vCPUs (AMD EPYC).", "r²SCAN+rVV10 points that relax a cluster, with the search for lower states (first steps chosen on PET-MAD-S v1.6.0, corrected to them), in the DFT code (104 atoms): 491 s on 16 vCPUs (AMD EPYC).", "r²SCAN+rVV10 points that relax a cluster, with the search for lower states, in the DFT code, 3 runs (104 atoms): 399 to 838 s each on 16 vCPUs (AMD EPYC, Intel Xeon).", "search for a cluster's structures at the lone adatom's depth, on the learned potential PET-MAD-S v1.6.0 (104 atoms): 384 s on 16 vCPUs (AMD EPYC).", "search for a cluster's structures at the lone adatom's depth, on the learned potential PET-OMat-S v1.0.0 (104 atoms): 335 s on 16 vCPUs (AMD EPYC).", "r²SCAN+rVV10 points of a first look at a cluster (first steps chosen on PET-MAD-S v1.6.0, corrected to them), in the DFT code (104 atoms): 32 s on one H100.", "r²SCAN+rVV10 points of a first look at a cluster (first steps chosen on PET-OMat-S v1.0.0, corrected to them), in the DFT code (104 atoms): 21 s on one H100.", "r²SCAN+rVV10 points that relax a cluster (first steps chosen on PET-MAD-S v1.6.0, corrected to them), in the DFT code (104 atoms): 29 s on one H100.", "r²SCAN+rVV10 points that relax a cluster (first steps chosen on PET-OMat-S v1.0.0, corrected to them), in the DFT code (104 atoms): 45 s on one H100.", "r²SCAN+rVV10 points that relax a cluster, with the search for lower states (first steps chosen on PET-MAD-S v1.6.0, corrected to them), in the DFT code (104 atoms): 75 s on one H100.", "PBEsol points that relax a cluster, with the search for lower states, in the DFT code, 2 runs (104 atoms): 238 to 361 s each on 16 vCPUs (AMD EPYC).", "rev-vdW-DF2 points that relax a cluster, with the search for lower states, in the DFT code, 2 runs (104 atoms): 355 to 511 s each on 16 vCPUs (AMD EPYC, Intel Xeon).", "r²SCAN+rVV10 single points of a cluster lifted off its slab, with the search for lower states, in the DFT code, 2 runs (5 atoms): 196 to 347 s each on 8 vCPUs (Intel Xeon)."]}